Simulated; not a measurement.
{"formula": "NiGePoO", "space_group": "P4/nmm", "property": "magnetocrystalline anisotropy and orbital moments", "method": {"name": "r²SCAN with spin–orbit coupling, in the projected form, by second variation, summed by tetrahedra", "program": "dft", "known_error": "On 20 ferromagnetic metals in our tests, given their measured structures and orders, it had the measured easy direction for 16 and the anisotropy constant within a factor of two for 10, but another order can reverse its sign. r²SCAN has no unique form for spins that can tilt. On 60 random magnets with small cells, in the DFT code but with smearing, older PAW data and coarser k-meshes, the spin–orbit part in its multicollinear form, which we trust less, differed from the projected form's by a median of 21%, and had the other sign for 6. In the projected form, second variation came within 10% of self-consistent runs for 56 of the 58 of those that had both."}, "notes": ["These values belong to the calculated collinear order, which may well not be the real one, and another order would have others.", "With so heavy an element, second variation can be a third off a self-consistent result.", "The anisotropy is for 0 K, and includes the dipolar energy. We haven't tested the orbital moments against measurements.", "The remaining notes are on the crystal's structure and ground state.", "Nearly all the compounds of Po from which the hull is built are copies of like elements' compounds, so a missing competing phase is likelier than usual."], "caution": "The crystal's structure or ground state is in some doubt; see the notes after the results.", "structure": {"origin_choice": 2, "cell": {"a": 3.428, "c": 12.822}, "sites": [["Ni", "2a", 0.75, 0.25, 0], ["Ge", "2c", 0.25, 0.25, 0.4125], ["Po", "2c", 0.25, 0.25, 0.8452], ["O", "2c", 0.25, 0.25, 0.5555]], "relaxed_in": "r²SCAN+rVV10", "starting_structure": "a guess, made by putting other elements into another crystal's structure, with its cell estimated from like compounds, by learned potentials and a fit to DFT's volumes"}, "values": {"anisotropy_constant_MJ_per_m3": 1.07, "anisotropy_energy_meV_per_magnetic_atom": 0.5, "easy_axis": "c", "direction_is_clear_of_the_k_point_error": true, "spin_magnetisation_T": 0.05, "orbital_moments_μB": {"spins along c": {"Ni": 0.007, "Po": 0.007}, "spins along a": {"Ni": 0.019, "Po": 0.008}}}, "ground_state": {"method": "r²SCAN+rVV10", "program": "dft", "energy_above_hull_meV_per_atom": 421, "magnetic_order": "ferromagnetic", "kind_of_order_is_decided_in_this_method": false}, "notes_on_the_results": {"notes": ["Spin–orbit coupling is added to the collinear state by second variation. In r²SCAN the spin moments within atomic spheres are Ni 0.28 μB.", "The easy axis is c. Spins at right angles to it, along a, cost 0.50 meV per magnetic atom more, so K = 1.07 MJ/m³, to within about 0.18 from the k-points and how they are summed.", "In meV per magnetic atom, the energy along a less that along c is made of +0.41 from spin–orbit coupling in second variation with smearing, +0.09 from removing the smearing and +0.00 from the dipolar fields between the atoms (without a sample's shape). Half the change in each element's spin–orbit energy is Ni −0.13, Ge +0.00, Po +0.14, O +0.00. That splits what two elements cause together equally between them, and would add up to the first part if second order were exact. Here the shares add up to +0.02, which is far from it, so they are at best a rough guide to which element causes the anisotropy.", "Orbital moments are means over a site's atoms, projected on orthogonalised (Löwdin) atomic orbitals, in second variation, and positive where parallel to the atom's spin.", "The anisotropy field 2|K|/M would be 52.9 T and the hardness 22.83, but no field, magnetic hardness or energy product is given as a value where μ₀M is under 0.2 T.", "The dipolar part is summed over the spin density of the run without spin–orbit coupling. It leaves out each atom's field on itself, taking an atom to be all the points that lie nearest to it.", "In its projected form, r²SCAN sees the spin density only along the direction that is being tested, so a tilt of the spins away from that direction has no exchange field.", "By the DFT code's own check, second variation's spin–orbit part may be off even in sign, through terms of higher order in the coupling or too coarse a k-mesh.", "The finest k-mesh has 9,801 points. The directions' energies are summed on it by tetrahedra, which have no smearing but converge more slowly with the k-mesh. The density, the spin and orbital moments and the elements' shares have a Gaussian smearing of 0.1 eV. The PAW data and the cutoff, of 594 eV, are the defaults of the DFT code.", "The remaining notes are on the crystal's structure and ground state.", "The magnetic order is undecided, since the lowest states are too close to rank with confidence. DFT often gives a metal weak moments that the real one lacks, so this one's may not be real."]}, "run_times": {"this_property": ["r²SCAN single point (8 atoms, 363 k-points, spin-polarised): 35 s on 4 vCPUs (Intel Xeon).", "NumPy and SciPy, dipolar sum over the spin density: 6 s on 4 vCPUs (Intel Xeon).", "r²SCAN single point with force-theorem magnetic anisotropy, continued from the converged state, 2 runs (8 atoms, 363 k-points, spin-polarised): 2.5 min (2,904-point k-mesh for the non-self-consistent bands) and 5.0 min (9,801-point k-mesh for the non-self-consistent bands) on 4 vCPUs (Intel Xeon).", "Together these used 33 vCPU-minutes."]}}